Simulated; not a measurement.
{"subject": "Segregation of Cl to the Σ5 (001) twist boundary of Mo (bcc)", "series": ["Guests at the Σ5 (001) twist boundary of Mo (bcc), in which the guest changes", "Cl at the grain boundaries of Mo (bcc), in which the boundary changes", "Cl at the Σ5 (001) twist boundary of bcc metals, in which the host changes"], "method": "Plane-wave PAW r²SCAN, at a cutoff of 450 eV, with no spin–orbit coupling, zero-point energy or entropy. The periodic cell has 164 sites and one guest for every 0.99 nm² of the boundary, 10.0 Å from its images. Its size is fixed, and its second boundary, whose atoms are held, is 13.1 Å away. The learned potential PET-MAD proposed forms at the boundary from 76 starts. r²SCAN relaxed 10 of those forms, mostly the likeliest to be lowest. The perfect crystal, in a cell of 128 sites, was searched likewise. The starts had the guest both on sites and in holes, and an atom that it replaces goes to the perfect crystal. The boundary has more symmetry than the whole cell, so some of the forms that were relaxed may be near copies. Only the lowest of any that match is listed. A guest beside a vacancy wasn't tried, and a large one may lie lower there. Relaxations ran to 0.015 eV/Å, looser than the program's default, on 4 k-points with a Gaussian smearing of 0.25 eV. Each energy is a single point on 22 k-points, at a smearing of 0.15 eV, with a search for lower electronic states, extrapolated to no smearing. In those the program solves a few k-points and interpolates to the rest, which isn't its default, and the search's trials take a coarser mesh. The other cells' meshes are about as dense. The other methods are such single points on r²SCAN's lowest structures, scaled to their own volume of Mo: PBEsol (390 eV, lengths × 0.9932) and RPBE (390 eV, lengths × 1.008). Neighbours are an element's atoms up to 1.25 times as far as its nearest. A segregation energy is a form's energy less that of the guest's lowest form in the perfect crystal, so a negative one means that the boundary binds it. Whether the guest would dissolve or precipitate isn't tested.", "known_errors": "In our tests on 14 cases in metals, twice the area moved the lowest segregation energy by 0.04 eV on average (6% of the mean size, and at most 0.20 eV), and the change in the work of separation by 0.05 eV on average (5% of the mean size, and at most 0.39 eV). Harder searches on other potentials found a form over 0.05 eV lower, in the bulk or at the boundary, in none of 40 random cases, and on the faces in 1 of 40.", "lab_check": "This sort missed its lab check, of segregation energies in metals. Differences between guests' enthalpies in one metal were off by 0.43 eV, or 139% of their measured size. The median of three of our higher-energy boundaries stood for a polycrystal. Ours is the lowest site's energy at 0 K, while a measurement is made hot, and averages over many sites.", "clean_boundary": {"method": "r²SCAN", "crystal": "bcc", "sigma": 5, "disorientation_deg": 36.87, "energy_J_m2": 2.285, "excess_volume_A": 0.18, "work_of_separation_J_m2": 4.71, "roomiest_hole_radius_A": 2.09, "roomiest_hole_radius_in_the_bulk_A": 1.76, "repeat_in_coincidence_cells": 1, "found_by": "A search of 1,030 trials on interatomic potentials, ranked by the learned PET-MAD, varied the grains' slide, the boundary's number of atoms and its repeat, at the crystal's composition. r²SCAN relaxed the lowest candidates, and this is the lowest of those that ended soundly, or the simplest that ties with it. Another form lies within 3% of its energy."}, "in_the_perfect_crystal": [{"form": "in place of Mo", "r²SCAN": {"site_without_the_guest": {"neighbours": "14 Mo at a mean 2.91 Å", "Voronoi_volume_A3": 15.6}, "guest_off_that_site_A": 0.47, "guest_to_neighbours_A": {"Mo": [2.49, 2.49, 2.49, 2.49, 2.77, 3.04, 3.05, 3.05, 3.05]}, "guest_Voronoi_volume_A3": 15.7, "largest_move_of_the_host_A": 0.09, "guest_Bader_charge_e": -0.8}}], "at_the_boundary": [{"form": "interstitial, 0.3 Å from the plane", "r²SCAN": {"nearest_site_of_the_clean_cell_A": 1.85, "guest_to_neighbours_A": {"Mo": [2.35, 2.35, 2.39, 2.41, 2.41, 2.49, 2.49]}, "guest_Voronoi_volume_A3": 13.1, "largest_move_of_the_host_A": 0.58, "guest_Bader_charge_e": -0.99, "segregation_energy_eV": -2.18}}, {"form": "in place of Mo, 0.2 Å from the plane", "r²SCAN": {"site_without_the_guest": {"neighbours": "10 Mo at a mean 2.78 Å", "Voronoi_volume_A3": 15.8}, "guest_off_that_site_A": 0.94, "guest_to_neighbours_A": {"Mo": [2.35, 2.36, 2.42, 2.44]}, "guest_Voronoi_volume_A3": 16.7, "largest_move_of_the_host_A": 0.48, "guest_Bader_charge_e": -0.83, "segregation_energy_eV": -2.11}}, {"form": "in place of Mo, 0.4 Å from the plane", "r²SCAN": {"site_without_the_guest": {"neighbours": "10 Mo at a mean 2.78 Å", "Voronoi_volume_A3": 15.8}, "guest_off_that_site_A": 0.49, "guest_to_neighbours_A": {"Mo": [2.39, 2.39, 2.5, 2.56, 2.68]}, "guest_Voronoi_volume_A3": 16.2, "largest_move_of_the_host_A": 0.34, "guest_Bader_charge_e": -0.84, "segregation_energy_eV": -2.04}}, {"form": "in place of Mo, 1.4 Å from the plane", "r²SCAN": {"site_without_the_guest": {"neighbours": "11 Mo at a mean 2.83 Å", "Voronoi_volume_A3": 15.9}, "guest_off_that_site_A": 1.15, "guest_to_neighbours_A": {"Mo": [2.34, 2.38, 2.46, 2.51, 2.53]}, "guest_Voronoi_volume_A3": 16.7, "largest_move_of_the_host_A": 0.44, "guest_Bader_charge_e": -0.83, "segregation_energy_eV": -1.91}}, {"form": "in place of Mo, on the plane (the roomiest site)", "r²SCAN": {"site_without_the_guest": {"neighbours": "12 Mo at a mean 2.93 Å", "Voronoi_volume_A3": 17.3}, "guest_off_that_site_A": 0.56, "guest_to_neighbours_A": {"Mo": [2.51, 2.51, 2.54, 2.54, 2.63, 2.64]}, "guest_Voronoi_volume_A3": 17.0, "largest_move_of_the_host_A": 0.17, "guest_Bader_charge_e": -0.76, "segregation_energy_eV": -1.41}}, {"form": "in place of Mo, 1.9 Å from the plane (the tightest site)", "r²SCAN": {"site_without_the_guest": {"neighbours": "13 Mo at a mean 2.87 Å", "Voronoi_volume_A3": 15.3}, "guest_off_that_site_A": 0.53, "guest_to_neighbours_A": {"Mo": [2.43, 2.44, 2.44, 2.44, 2.98, 2.99, 3.0, 3.0]}, "guest_Voronoi_volume_A3": 15.7, "largest_move_of_the_host_A": 0.32, "guest_Bader_charge_e": -0.8, "segregation_energy_eV": -1.26}}], "lowest_form": {"segregation_energy_eV": {"r²SCAN": -2.18, "PBEsol": -1.89, "RPBE": -1.79}, "agreement": "The methods agree on the sign. In r²SCAN, PBEsol and RPBE the boundary binds the guest. They span 0.39 eV, or 18% of the largest."}, "cohesion": {"method": "The cell is parted at the weakest cut that was found for the clean boundary (others may be as weak) by 13 Å of vacuum, with a dipole correction, and relaxed. The change in the work of separation is the guest's energy on the faces less that in its lowest form at the boundary (Rice and Wang's measure), so a positive one strengthens it and a negative one embrittles it. This is ideal brittle parting, with no plasticity, and it matters only as far as the guest gathers there. r²SCAN relaxed 4 of the potential's forms on the faces. Places that would also send a loosely bound Mo atom of the face to the perfect crystal aren't counted.", "lab_check": "This sort passed its lab check, of the sign of a guest's effect on cohesion in metals. Most of those measurements are loose, and the size of the change is unchecked.", "doubts": ["Some of these results are doubtful; see the notes after them."], "with_the_guest_in_its_lowest_form_on_or_just_under_either_face": {"form": "added, 2.2 Å beyond the outermost plane of a face", "r²SCAN": {"guest_to_neighbours_A": {"Mo": [2.5, 2.5]}, "largest_move_of_the_host_A": 0.47, "guest_Bader_charge_e": -0.67, "change_in_work_function_eV": 0.18, "segregation_energy_eV": -6.56}, "change_in_work_of_separation_eV_per_guest": {"r²SCAN": -4.38, "PBEsol": -3.95, "RPBE": -4.44}, "at_this_coverage": {"r²SCAN": {"J_m2": -0.71, "percent_of_the_clean_work": -15.0}}, "agreement": "The methods agree on the sign. In r²SCAN, PBEsol and RPBE it lowers the work of separation of the boundary. They span 0.49 eV, or 11% of the largest."}, "with_the_guest_left_where_that_cut_finds_it": "the same form", "notes_on_the_results": {"doubts": ["The host's moves on the faces count from a stored cell, which moves by up to 0.5 Å with no guest."]}}, "structure": {"about": "The lowest form at the boundary, relaxed in r²SCAN, in Å, from the guest outwards. The boundary is normal to z.", "cell": [[9.964, 0.0, 0.0], [0.0, 9.964, 0.0], [-1.984, 1.984, 26.197]], "atoms": "Cl 0.00 0.00 0.00; Mo 0.41 1.54 -1.73; Mo -0.41 -1.54 -1.73; Mo 0.01 0.00 2.39; Mo -1.99 1.20 0.64; Mo 1.99 -1.20 0.63; Mo -1.30 -1.98 0.76; Mo 1.31 1.98 0.76; Mo 1.54 -0.50 -3.14; Mo -1.53 0.50 -3.14; Mo -3.29 -0.62 -1.41; Mo 3.30 0.62 -1.41; Mo -0.55 3.74 -0.04; Mo 0.56 -3.75 -0.04; Mo -1.04 2.93 2.33; Mo 1.06 -2.93 2.33; Mo -3.16 -0.83 2.12; Mo -2.50 2.51 -1.61; Mo 3.17 0.82 2.11; Mo 2.51 -2.51 -1.61; Mo -1.04 -2.00 3.76; Mo 1.05 1.99 3.77; Mo -1.99 0.99 3.83; Mo 2.00 -0.99 3.82; Mo -4.51 1.27 -0.08; Mo -2.48 -2.50 -3.10; Mo 2.49 2.50 -3.10; Mo 4.52 -1.27 -0.08; Mo -0.50 3.54 -3.08; Mo 0.51 -3.54 -3.08; Mo -1.66 -4.34 -1.37; Mo 1.67 4.34 -1.37; Mo -3.70 -3.08 0.77; Mo 3.71 3.07 0.77; Mo -0.49 -1.50 -4.69; Mo 0.50 1.50 -4.70; Mo -1.81 -4.19 2.06; Mo 1.82 4.18 2.07; Mo -3.98 2.10 2.32; Mo 3.99 -2.10 2.32; Mo -3.47 4.06 0.31; Mo 3.47 -4.06 0.32; Mo 0.01 0.00 5.39; Mo -4.51 1.45 -3.05; Mo 4.51 -1.46 -3.05; Mo -3.49 -0.51 -4.63; Mo 3.50 0.51 -4.63; Mo 2.49 -2.49 -4.68; Mo -2.49 2.50 -4.68; Mo -4.57 -3.57 -1.59; Mo 4.57 3.56 -1.59; Mo -2.99 -0.99 5.33; Mo 3.00 0.99 5.33; Mo -3.93 -2.99 3.77; Mo 3.94 2.98 3.77; Mo 1.00 -2.99 5.37; Mo -0.99 2.98 5.38; Mo 0.01 4.98 3.81; Mo -4.98 0.00 3.82; Mo -3.00 4.00 3.80; Mo 3.01 -4.00 3.81; Mo 1.50 -0.50 -6.23; Mo -1.50 0.50 -6.24; Mo -3.47 4.48 -3.09; Mo 3.48 -4.48 -3.10; Mo 1.51 4.47 -4.62; Mo -1.50 -4.47 -4.63; Mo 1.99 3.99 5.32; Mo -1.98 -3.99 5.32; Mo -3.98 2.00 5.38; Mo 3.99 -2.01 5.38; Mo 0.51 -3.49 -6.21; Mo 2.49 2.50 -6.22; Mo -2.49 -2.49 -6.22; Mo -0.50 3.49 -6.22; Mo -0.99 -1.99 6.91; Mo 1.00 1.99 6.92; Mo -1.98 0.99 6.94; Mo 2.00 -1.00 6.94; Mo 4.50 3.49 -4.66; Mo -4.49 -3.49 -4.66; Mo -4.97 4.98 2.32; Mo -4.48 1.49 -6.21; Mo 4.49 -1.49 -6.21; Mo -0.50 -1.49 -7.78; Mo 0.50 1.49 -7.82; Mo -3.49 4.48 -6.22; Mo 3.49 -4.48 -6.22; Mo 3.99 2.99 6.91; Mo -3.49 -0.50 -7.76; Mo 0.02 -0.01 8.52; Mo -3.98 -2.99 6.92; Mo 0.01 4.98 6.93; Mo -2.98 3.99 6.93; Mo -4.98 -0.01 6.93; Mo 3.50 0.50 -7.77; Mo 3.00 -3.99 6.93; Mo 2.49 -2.48 -7.82; Mo -2.49 2.50 -7.82; Mo -4.98 4.98 5.38; Mo -2.98 -1.00 8.47; Mo 3.00 1.00 8.47; Mo 1.00 -3.00 8.48; Mo -1.00 2.99 8.52; Mo -1.49 -4.48 -7.77; Mo 1.50 -0.50 -9.35; Mo -1.49 0.54 -9.36; Mo 2.00 3.98 8.46; Mo -1.99 -3.98 8.47; Mo -3.98 1.99 8.48; Mo 3.98 -2.00 8.52; Mo 1.50 -5.48 -7.76; Mo 4.48 3.49 -7.77; Mo 2.47 2.50 -9.34; Mo 0.52 -3.49 -9.34; Mo -0.50 3.45 -9.36; Mo -2.51 -2.49 -9.34; Mo 5.48 -3.50 -7.81; Mo -0.99 -1.98 10.04; Mo 0.97 1.98 10.06; Mo -1.95 1.00 10.07; Mo 2.00 -1.00 10.06; Mo 4.48 -1.53 -9.35; Mo 3.49 -4.44 -9.36; Mo 5.50 1.49 -9.34; Mo -0.60 -1.56 -10.82; Mo -4.96 4.98 8.52; Mo 0.65 1.35 -11.02; Mo 0.01 4.96 10.05; Mo -4.97 -0.03 10.05; Mo -2.98 3.98 10.05; Mo 3.99 3.01 10.04; Mo 3.03 -3.99 10.06; Mo -4.02 -3.00 10.06; Mo -3.49 -0.50 -10.80; Mo -3.49 -5.48 -9.35; Mo 3.59 0.57 -10.82; Mo 2.34 -2.34 -11.02; Mo -2.64 2.65 -11.02; Mo 0.16 -0.15 11.72; Mo -1.39 -4.41 -10.82; Mo -2.98 -1.00 11.50; Mo 0.94 -3.10 11.53; Mo 3.06 1.10 11.53; Mo 4.38 3.43 -10.82; Mo -1.14 3.14 11.72; Mo 1.49 -5.48 -10.80; Mo -1.92 -3.89 11.53; Mo 2.00 3.98 11.50; Mo -4.04 1.89 11.53; Mo 3.84 -1.84 11.72; Mo -1.55 0.75 -12.36; Mo -0.44 3.24 -12.36; Mo 5.63 -3.64 -11.02; Mo -2.57 -2.07 -12.75; Mo -1.74 0.93 13.06; Mo 0.76 2.05 13.06; Mo 4.54 -1.74 -12.36; Mo 2.41 2.91 -12.75; Mo 0.57 -3.91 -12.75; Mo 3.43 -4.24 -12.36; Mo -4.82 4.83 11.72; Mo 5.56 1.08 -12.75; Mo -4.22 -2.93 13.06; Mo 3.24 5.91 13.06"}, "run_times": ["relaxations with the learned potential PET-MAD, which propose the guest's sites, 3 runs (128 to 164 atoms): 167 to 415 s each on 16 vCPUs (AMD EPYC, Intel Xeon).", "r²SCAN relaxation, 4 runs (128 to 129 atoms): 177 to 393 s each on 8 vCPUs (AMD EPYC).", "r²SCAN single point, with a search for lower electronic states, in the DFT code, 2 runs (128 to 164 atoms): 340 to 1,461 s each on 16 vCPUs (AMD EPYC).", "r²SCAN single point, with a search for lower electronic states, in the DFT code, 3 runs (128 to 165 atoms): 35 to 85 s each on one H100.", "PBEsol stresses of the perfect crystal, for its lattice, in the DFT code (1 atoms): 5 s on 16 vCPUs (AMD EPYC).", "PBEsol single point, with a search for lower electronic states, in the DFT code, 5 runs (128 to 165 atoms): 23 to 39 s each on one H200.", "RPBE stresses of the perfect crystal, for its lattice, in the DFT code (1 atoms): 4 s on 16 vCPUs (AMD EPYC).", "RPBE single point, with a search for lower electronic states, in the DFT code, 2 runs (128 to 165 atoms): 24 to 44 s each on one H100.", "RPBE single point, with a search for lower electronic states, in the DFT code, 4 runs (128 to 165 atoms): 22 to 50 s each on one H200.", "r²SCAN relaxation, 21 runs (163 to 165 atoms): 350 to 2,311 s each on 16 vCPUs (AMD EPYC, AMD EPYC 9R45, Intel Xeon, Intel Xeon 6975P-C).", "r²SCAN relaxation, 2 runs (164 atoms): 23 to 37 s each on one H200.", "r²SCAN single point, with a search for lower electronic states, in the DFT code, 8 runs (164 to 165 atoms): 42 to 82 s each on one H200.", "r²SCAN relaxation (164 atoms): 36 s on one H100.", "PBEsol single point, with a search for lower electronic states, in the DFT code (165 atoms): 42 s on one H100."]}